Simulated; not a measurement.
{"formula": "NiRu3P4", "space_group": "Pm", "property": "plasma frequency and Fermi velocity", "method": {"name": "r²SCAN", "program": "The DFT code and BoltzTraP2 26.3.1", "known_error": "In our tests on 28 metals, its plasma frequencies missed the measured ones by 13% in the median and were mostly too high, most of all in the magnets Fe and FeSn, at 1.7 and 2.6 times the measured."}, "notes": ["BoltzTraP2 interpolated the bands from 503 irreducible k-points. The sums over the Fermi surface are at 300 K, without spin–orbit coupling. The plasma frequency is Drude's, unscreened. All electrons are taken to have one mean free path λ, which isn't calculated. Correlations that make electrons heavier are left out."], "values": {"plasma_frequency_eV": 2.97, "rms_fermi_velocity_1e5_m_per_s": 4.06, "resistivity_times_mean_free_path_1e-16_ohm_m2": 24.3, "lowest_plasma_frequency_eV": 2.4, "highest_plasma_frequency_eV": 3.64, "resistivity_times_mean_free_path_along_best_axis_1e-16_ohm_m2": 14.3, "resistivity_times_mean_free_path_along_worst_axis_1e-16_ohm_m2": 41.7}, "structure": {"cell": {"a": 5.313, "b": 3.404, "c": 5.878, "beta": 90.47}, "sites": [["Ni", "1a", 0, 0, 0], ["Ru", "1a", 0.4992, 0, 0.9211], ["Ru", "1b", 0.4846, 0.5, 0.5158], ["Ru", "1b", 0.9851, 0.5, 0.4068], ["P", "1a", 0.2985, 0, 0.2887], ["P", "1a", 0.7941, 0, 0.627], ["P", "1b", 0.1796, 0.5, 0.7933], ["P", "1b", 0.673, 0.5, 0.1354]], "relaxed_in": "r²SCAN", "starting_structure": "a guess, made by putting other elements into another crystal's structure, and relaxing or resizing it with learned potentials"}, "ground_state": {"method": "r²SCAN", "program": "dft", "energy_above_hull_meV_per_atom": 50, "magnetic_order": "none"}, "notes_on_the_results": {"notes": ["The plasma frequency is 3.64 eV along b, 2.72 at 10° from the normal to the ab plane and 2.40 at 10° from a, with a root mean square of 2.97. On their own k-mesh, these sums have 0.27 states per eV and atom at the Fermi level.", "The resistivity times λ is 14.3 × 10⁻¹⁶ Ω m² along b, 33.6 at 10° from c and 41.7 at 10° from the normal to the bc plane, with a harmonic mean of 24.3."]}, "run_times": {"this_property": ["r²SCAN single point with band energies, 3 runs (8 atoms, 400 k-points): from 13 s (bands at 200 k-points) to 20 s (bands at 503 k-points) on 16 vCPUs (AMD EPYC), summing to 49 s.", "BoltzTraP2, band interpolation and Boltzmann transport, 2 runs (8 atoms, 4 bands): 3 s (200 irreducible k-points) and 3 s (503 irreducible k-points) on 4 vCPUs (Intel Xeon).", "Together these used 13 vCPU-minutes."]}}